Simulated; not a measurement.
{"solid": "Ti2O", "about": "A crystal that was tested as a rival to conductors in their atomic layer deposition. It may be unstable, or no solid at these temperatures. It was relaxed from a database's structure, with no shaking. No other forms were searched, so this needn't be the lowest or the usual one.", "method": "Plane-wave PAW DFT, with no Hubbard U or spin–orbit coupling. rev-vdW-DF2 made the structures, and the other functionals are single points on those. Each energy had a search for lower electronic states, and is extrapolated to no smearing. optB88-vdW is close kin to rev-vdW-DF2, so their agreement shows little, and RPBE has no dispersion, which leaves layered and molecular crystals strained or unbound. Every functional's thermal terms come from rev-vdW-DF2's harmonic phonons (by phonopy), at a fixed volume, with no electronic, magnetic or configurational entropy. Melting, sublimation and other changes of phase are ignored.", "lab_check": "This sort of solid hasn't been checked against measurements here.", "formation_in_eV_an_atom": {"from": "solid Ti and O₂ as an ideal gas at 1 bar", "static_energy": {"rev-vdW-DF2": -1.939, "r²SCAN+rVV10": -2.042, "optB88-vdW": -1.98, "RPBE": -1.662}, "agreement_on_that": "The methods agree on the sign, and range over 0.38 eV an atom, or 20% of their mean.", "enthalpy_at_298_K": {"rev-vdW-DF2": -1.933, "r²SCAN+rVV10": -2.036, "optB88-vdW": -1.974, "RPBE": -1.656}, "free_energy_at_200_°C": {"rev-vdW-DF2": -1.761, "r²SCAN+rVV10": -1.865, "optB88-vdW": -1.802, "RPBE": -1.485}, "free_energy_at_300_°C": {"rev-vdW-DF2": -1.726, "r²SCAN+rVV10": -1.829, "optB88-vdW": -1.767, "RPBE": -1.449}, "free_energy_at_400_°C": {"rev-vdW-DF2": -1.69, "r²SCAN+rVV10": -1.794, "optB88-vdW": -1.732, "RPBE": -1.414}}, "in_rev-vdW-DF2": {"space_group": "P-3m1 (164)", "volume_in_Å³_an_atom": 12.1, "shortest_distances_in_Å": {"O–O": 2.961, "O–Ti": 2.132, "Ti–Ti": 2.813}, "structure": {"cell": {"a_Å": 2.961, "b_Å": 2.961, "c_Å": 4.78, "alpha": 90.0, "beta": 90.0, "gamma": 120.0}, "fractional_positions": "Ti 0.3333 0.6667 0.7336; Ti 0.6667 0.3333 0.2664; O 0.0000 0.0000 0.0000"}, "phonons": {"atoms_in_the_supercell": 48, "highest_in_cm⁻¹_with_no_LO–TO_splitting": 491, "zero_point_energy_in_eV_an_atom": 0.057, "entropy_at_298_K_in_J/K_a_mole_of_formula_units": 58.3}}, "run_times": ["rev-vdW-DF2 relaxation of a crystal (3 atoms): 6 s on 16 vCPUs (AMD EPYC).", "rev-vdW-DF2 single point, with a search for lower electronic states (3 atoms): 7 s on 16 vCPUs (AMD EPYC).", "r²SCAN+rVV10 single point, with a search for lower electronic states (3 atoms): 12 s on 16 vCPUs (AMD EPYC).", "optB88-vdW single point, with a search for lower electronic states (3 atoms): 10 s on 16 vCPUs (AMD EPYC).", "RPBE single point, with a search for lower electronic states (3 atoms): 8 s on 16 vCPUs (AMD EPYC).", "rev-vdW-DF2 forces for phonopy's finite displacements, in the DFT code (48 atoms): 98 s on 16 vCPUs (AMD EPYC)."]}